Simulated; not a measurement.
{"material": "Fm-3m Ir(100) on Pnma SrHfO₃(101)", "family": "metals on semiconductors and insulators", "design": {"substrate": "SrHfO3", "film": "Ir", "fit": 1}, "method": "One abrupt interface between two stoichiometric slabs in vacuum, at 0 K, with the film strained to the substrate. Indices are on the axes of each space group's standard setting. Each crystal was relaxed beforehand in r²SCAN+rVV10 in VASP. The learned potential PET-MAD ranked its faces and endings, and with D3 chose the arrangement, and but for magnetic metals and some other magnets set the film's thinning and inner displacements and each slab's far face, which DFT holds as they are. r²SCAN+rVV10 in our DFT code (PAW, 480 eV, dipole correction) relaxed up to 6 Å on each side of the interface, and the same atoms of each slab alone, for up to three pairs of endings. The values are those of the pair with the highest work of separation less the cost of its two cuts, which is the potential's less what the bare slabs gain in DFT. Band edges are those of the unstrained bulk crystals in HSE06, plus any spin–orbit shift from r²SCAN in VASP, lined up by the atoms' potentials in each slab's middle, and followed to the interface along any field there.", "check_against_measurements": {"summary": "The barriers were compared with published measurements on 249 pairs, whatever face was measured and with a pair's two barriers related by its measured gap, and were 0.45 eV off for electrons and 0.53 for holes (root mean square), with the largest misses on wide gaps. Their differences between two substrates under one metal beat predicting none, though for electrons only narrowly without the gaps of over 5 eV, but those between two metals on one substrate didn't: they were 0.44 eV off against 0.38, though 70% of those measured at 0.2 eV or more had the right sign. The works were compared with those of 62 pairs, mostly from liquid drops on ceramics or glass and then raised by 28% (the median by which the solid metals' calculated surface energies exceed their liquids' measured surface tensions), and were 0.76 J/m² too high on average, most of all on nitrides, SiC and diamond, and their differences were worse than predicting none (1.04 against 0.54 J/m²). The dipole is unchecked. Where two metals' barriers were calculated to differ by 0.65 eV or more, the measured difference was typically a third of that, so a ranking of metals is the calculation's, and may not hold in real contacts. The 25 electron barriers that were calculated at 0.6 eV or less, with 1.5 eV or more for holes, were 0.5 eV too low on average. About a fifth of the library was added after this comparison: most of its magnets, ordered alloys and semimetals, every crystal of over 24 atoms, and those with Pr, Nd or a noble gas. Eleven electron barriers with those metals, seven of them Cr's, were then 0.77 eV off, or 0.43 without Cr on BN, which was 2.2 eV too low. Three more were stopped unfinished.", "properties": {"electron barrier": {"bar": "missed, with an error in a change of substrate of 0.63 eV, against a bar of 0.40 and 1.31 for predicting no change", "least_change_taken_as_resolved": "0.65 eV"}, "hole barrier": {"bar": "missed, with an error in a change of substrate of 0.80 eV, against a bar of 0.40 and 1.71 for predicting no change", "least_change_taken_as_resolved": "0.8 eV"}}, "failed": {"a barrier's change between two metals on one substrate": "an error of 0.44 eV, against a bar of 0.40 and 0.38 for predicting no change", "work of separation": "an error in a change of 1.04 J/m², against a bar of 0.45 and 0.54 for predicting no change"}}, "known_limit": "Against measurements of liquid metals on crystals with a gap, this method's works of separation did worse than predicting no change. They are those of ideal, clean faces, and can be many times the measured ones, above all on diamond, SiC and nitrides.", "warnings": ["Nothing tests how far the two crystals would react in time, or whether this interface could be grown. Other faces, endings or oxygen contents can give very different values."], "substrate": {"formula": "SrHfO3", "space_group": "Pnma", "lattice_lengths_A": [5.779, 8.146, 5.761], "face": "(101)", "cells_in_the_ending": 1, "outer_planes_before_relaxing": "O₄, Hf₄O₃ at 0.4 Å, O at 0.7 Å, Sr₄O₄ at 2.4 Å", "on_the_relaxed_bare_face": "each element's outermost atom lies at a depth of 0.0 Å for O, 0.4 Å for Hf and 2.1 Å for Sr", "hse06_gap_eV": 5.74, "r2scan_rvv10_gap_without_spin_orbit_coupling_eV": 4.77, "spin_orbit_coupling_included": true, "bare_ionisation_energy_eV": 6.79, "bare_electron_affinity_eV": 1.04}, "film": {"formula": "Ir", "space_group": "Fm-3m", "lattice_lengths_A": [3.833, 3.833, 3.833], "face": "(100)", "cells_in_the_ending": 1, "outer_planes_before_relaxing": "Ir, Ir at 1.9 Å", "note": "The lattice lengths are the unstrained crystal's, and the bare levels the strained film's.", "bare_work_function_eV": 5.71}, "fit": "9 cells of Ir(100) on 1 of SrHfO₃(101), with [01-1] along [010], in 66.5 Å² and 163 atoms; the film is strained by +0.4% and +0.2% in the plane and −0.1% along its normal", "values": {"electron_barrier_eV": 3.01, "hole_barrier_eV": 2.73, "work_of_separation_J_per_m2": 1.96, "shortest_distance_across_A": 2.09, "interface_dipole_eV": 1.65}, "standard_errors": {}, "definitions": {"electron_barrier_eV": "The substrate's conduction edge less the Fermi level.", "hole_barrier_eV": "The Fermi level less the substrate's valence edge.", "work_of_separation_J_per_m2": "The energy to part the interface into two relaxed slabs, with the film still strained.", "shortest_distance_across_A": "The shortest distance between an atom of the substrate and one of the film.", "interface_dipole_eV": "How far joining raises the film's levels against the substrate's, from where a common vacuum level puts them."}, "search": ["the learned potential PET-MAD, with D3's dispersion, relaxed 32 placings of 2 pairs of endings, and has a work of separation of 1.68 J/m² for this one", "SrHfO₃ ends, before relaxing and in one cell of its face, in O₄, Hf₄O₃ at 0.4 Å, O at 0.7 Å, Sr₄O₄ at 2.4 Å"], "other_endings": ["in the same DFT with SrHfO₃ ending in Sr₄O₄, O₄ at 1.9 Å, Hf₄O₃ at 2.3 Å, O at 2.5 Å, which ranks 0.50 J/m² behind: electron barrier 2.15 eV, hole barrier 3.59 eV, dipole +4.05 eV and work of separation 1.46 J/m², with a bare ionisation energy of 5.25 eV for SrHfO₃ and Ir–O nearest across (its joined cell's furthest atom, of Sr, moved 0.42 Å)"], "bonding": "shortest distance across 2.09 Å (Ir–O, the film's atom first); contacts within 1.17 times their covalent radii and 0.7 Å of both atoms' shortest: Ir–O 6.0 per nm² at 2.09–2.13 Å, Ir–Hf 6.0 per nm² at 2.73–2.76 Å", "structure": {"cell_A": [[8.146, 0.0, 0.0], [0.0, 8.16, 0.0], [0.0, 0.0, 46.08]], "symbols": "Sr Sr O O O O Sr Sr O O O O Hf Hf Hf Hf O O O O Sr Sr O O O O Sr Sr O O O O Hf Hf Hf Hf O O O O Sr Sr O O O O Sr Sr O O O O Hf Hf Hf Hf O O O O Sr Sr O O O O Sr Sr O O O O Hf Hf Hf Hf O O O O Sr Sr O O O O Sr Sr O O O O Hf Hf Hf Hf O O O O Ir Ir Ir Ir Ir Ir Ir Ir Ir Ir Ir Ir Ir Ir Ir Ir Ir Ir Ir Ir Ir Ir Ir Ir Ir Ir Ir Ir Ir Ir Ir Ir Ir Ir Ir Ir Ir Ir Ir Ir Ir Ir Ir Ir Ir Ir Ir Ir Ir Ir Ir Ir Ir Ir Ir Ir Ir Ir Ir Ir Ir Ir Ir", "substrate_atoms": 100, "positions_from_the_learned_potential_A": [[2.04, 6.15, 7.06], [2.04, 1.66, 7.03], [4.4, 4.16, 6.97], [3.72, 7.92, 6.95], [0.35, 7.92, 6.95], [7.81, 4.16, 6.97], [6.11, 2.28, 7.14], [6.11, 6.03, 7.17], [6.11, 0.26, 8.61], [3.7, 1.98, 8.8], [0.37, 1.98, 8.8], [2.04, 4.46, 8.82], [8.12, 8.1, 8.96], [0.02, 4.03, 8.97], [4.06, 4.03, 8.97], [4.1, 8.1, 8.96], [6.11, 3.63, 9.23], [4.45, 6.07, 9.2], [7.77, 6.07, 9.2], [2.04, 7.81, 9.29], [2.04, 1.92, 10.93], [2.04, 5.95, 11.0], [4.37, 0.19, 11.04], [7.85, 0.19, 11.04], [3.78, 3.79, 11.05], [0.29, 3.79, 11.05], [6.11, 6.19, 11.14], [6.11, 2.07, 11.18], [6.11, 4.26, 12.75], [3.78, 6.08, 12.83], [0.29, 6.08, 12.83], [2.04, 0.3, 12.86], [0.0, 4.04, 13.08], [0.0, 8.12, 13.08], [4.07, 8.12, 13.08], [4.07, 4.04, 13.08], [6.11, 7.79, 13.31], [4.36, 2.0, 13.34], [7.85, 2.0, 13.34], [2.04, 3.82, 13.42], [2.04, 6.01, 15.0], [2.04, 1.89, 15.05], [4.36, 4.31, 15.12], [7.85, 4.31, 15.12], [3.78, 7.87, 15.12], [0.29, 7.87, 15.12], [6.11, 2.13, 15.2], [6.11, 6.17, 15.24], [6.11, 0.2, 16.83], [3.78, 2.01, 16.91], [0.29, 2.01, 16.91], [2.04, 4.39, 16.94], [0.0, 8.14, 17.16], [0.0, 4.06, 17.16], [4.07, 4.06, 17.16], [4.07, 8.14, 17.16], [6.11, 3.72, 17.39], [4.36, 6.1, 17.42], [7.85, 6.1, 17.42], [2.04, 7.91, 17.5], [2.04, 1.94, 19.08], [2.04, 5.98, 19.13], [4.36, 0.24, 19.2], [7.85, 0.24, 19.2], [3.78, 3.8, 19.2], [0.29, 3.8, 19.2], [6.11, 6.22, 19.28], [6.11, 2.1, 19.32], [6.11, 4.3, 20.88], [3.76, 6.11, 20.96], [0.31, 6.11, 20.96], [2.04, 0.3, 21.18], [8.15, 4.08, 21.25], [8.12, 8.14, 21.25], [4.1, 8.14, 21.25], [4.07, 4.09, 21.25], [6.11, 7.76, 21.3], [4.37, 2.03, 21.48], [7.85, 2.03, 21.48], [2.04, 3.87, 21.55], [2.03, 6.12, 23.24], [2.04, 1.99, 23.21], [4.42, 4.39, 23.29], [4.2, 7.81, 23.29], [8.02, 7.81, 23.29], [7.8, 4.39, 23.29], [6.11, 2.09, 23.37], [6.11, 6.2, 23.38], [6.11, 0.14, 25.52], [4.02, 2.03, 24.75], [0.05, 2.03, 24.75], [2.04, 4.09, 24.71], [0.09, 0.07, 25.3], [0.09, 4.0, 25.27], [3.99, 4.0, 25.27], [3.98, 0.07, 25.3], [6.11, 3.86, 25.58], [3.96, 6.11, 25.61], [0.12, 6.11, 25.61], [2.04, 8.14, 24.82], [6.11, 6.08, 39.13], [7.47, 4.73, 37.31], [6.11, 6.09, 35.38], [7.46, 4.73, 33.46], [6.11, 6.09, 31.55], [7.46, 4.73, 29.6], [6.11, 6.09, 27.82], [0.68, 6.08, 39.13], [2.04, 4.73, 37.31], [0.68, 6.09, 35.38], [2.03, 4.73, 33.46], [0.66, 6.09, 31.53], [2.03, 4.79, 29.58], [0.65, 6.09, 27.63], [3.4, 6.08, 39.13], [4.75, 4.73, 37.31], [3.39, 6.09, 35.38], [4.75, 4.73, 33.46], [3.41, 6.09, 31.53], [4.76, 4.73, 29.6], [3.43, 6.09, 27.64], [6.11, 3.36, 39.13], [7.47, 2.01, 37.31], [6.11, 3.37, 35.38], [7.46, 2.01, 33.46], [6.11, 3.39, 31.53], [7.4, 2.01, 29.58], [6.11, 3.4, 27.62], [0.68, 3.36, 39.13], [2.04, 2.01, 37.31], [0.68, 3.37, 35.38], [2.03, 2.01, 33.46], [0.67, 3.38, 31.54], [2.03, 2.01, 29.74], [0.72, 3.33, 27.87], [3.4, 3.36, 39.13], [4.75, 2.01, 37.31], [3.39, 3.37, 35.38], [4.75, 2.01, 33.46], [3.4, 3.38, 31.54], [4.82, 2.01, 29.58], [3.35, 3.33, 27.88], [6.11, 0.64, 39.13], [7.47, 7.45, 37.31], [6.11, 0.65, 35.38], [7.46, 7.45, 33.46], [6.11, 0.63, 31.53], [7.46, 7.44, 29.61], [6.11, 0.61, 27.6], [0.68, 0.64, 39.13], [2.04, 7.45, 37.31], [0.68, 0.65, 35.38], [2.03, 7.45, 33.46], [0.67, 0.64, 31.54], [2.04, 7.38, 29.58], [0.71, 0.68, 27.89], [3.4, 0.64, 39.13], [4.75, 7.45, 37.31], [3.39, 0.65, 35.38], [4.75, 7.45, 33.46], [3.4, 0.64, 31.54], [4.76, 7.45, 29.61], [3.36, 0.68, 27.89]], "relaxed_positions_A": [[2.04, 6.15, 7.06], [2.04, 1.66, 7.03], [4.4, 4.16, 6.97], [3.72, 7.92, 6.95], [0.35, 7.92, 6.95], [7.81, 4.16, 6.97], [6.11, 2.28, 7.14], [6.11, 6.03, 7.17], [6.11, 0.26, 8.61], [3.7, 1.98, 8.8], [0.37, 1.98, 8.8], [2.04, 4.46, 8.82], [8.12, 8.1, 8.96], [0.02, 4.03, 8.97], [4.06, 4.03, 8.97], [4.1, 8.1, 8.96], [6.11, 3.63, 9.23], [4.45, 6.07, 9.2], [7.77, 6.07, 9.2], [2.04, 7.81, 9.29], [2.04, 1.92, 10.93], [2.04, 5.95, 11.0], [4.37, 0.19, 11.04], [7.85, 0.19, 11.04], [3.78, 3.79, 11.05], [0.29, 3.79, 11.05], [6.11, 6.19, 11.14], [6.11, 2.07, 11.18], [6.11, 4.26, 12.75], [3.78, 6.08, 12.83], [0.29, 6.08, 12.83], [2.04, 0.3, 12.86], [0.0, 4.04, 13.08], [0.0, 8.12, 13.08], [4.07, 8.12, 13.08], [4.07, 4.04, 13.08], [6.11, 7.79, 13.31], [4.36, 2.0, 13.34], [7.85, 2.0, 13.34], [2.04, 3.82, 13.42], [2.04, 6.01, 15.0], [2.04, 1.89, 15.05], [4.36, 4.31, 15.12], [7.85, 4.31, 15.12], [3.78, 7.87, 15.12], [0.29, 7.87, 15.12], [6.11, 2.13, 15.2], [6.11, 6.17, 15.24], [6.11, 0.2, 16.83], [3.78, 2.01, 16.91], [0.29, 2.01, 16.91], [2.04, 4.39, 16.94], [0.0, 8.14, 17.16], [0.0, 4.06, 17.16], [4.07, 4.06, 17.16], [4.07, 8.14, 17.16], [6.11, 3.72, 17.39], [4.36, 6.1, 17.42], [7.85, 6.1, 17.42], [2.04, 7.91, 17.5], [2.04, 1.94, 19.08], [2.04, 5.98, 19.13], [4.36, 0.24, 19.2], [7.85, 0.24, 19.2], [3.78, 3.8, 19.2], [0.29, 3.8, 19.2], [6.11, 6.22, 19.28], [6.11, 2.1, 19.32], [6.11, 4.3, 20.89], [3.76, 6.11, 20.98], [0.31, 6.11, 20.98], [2.04, 0.28, 21.2], [8.15, 4.08, 21.24], [8.11, 8.14, 21.24], [4.1, 8.14, 21.24], [4.07, 4.08, 21.24], [6.11, 7.76, 21.29], [4.36, 2.03, 21.49], [7.86, 2.03, 21.49], [2.04, 3.87, 21.55], [2.04, 6.12, 23.18], [2.04, 1.99, 23.19], [4.43, 4.39, 23.29], [4.22, 7.8, 23.3], [7.99, 7.8, 23.3], [7.79, 4.39, 23.29], [6.11, 2.09, 23.37], [6.11, 6.19, 23.35], [6.11, 0.15, 25.56], [4.02, 2.03, 24.74], [0.06, 2.03, 24.74], [2.04, 4.12, 24.69], [0.1, 0.07, 25.29], [0.1, 4.0, 25.25], [3.97, 4.0, 25.25], [3.97, 0.07, 25.29], [6.11, 3.88, 25.62], [4.0, 6.11, 25.65], [0.07, 6.11, 25.65], [2.04, 8.11, 24.79], [6.11, 6.09, 39.15], [7.47, 4.73, 37.33], [6.11, 6.09, 35.41], [7.47, 4.73, 33.48], [6.11, 6.09, 31.56], [7.46, 4.73, 29.62], [6.11, 6.1, 27.84], [0.68, 6.09, 39.15], [2.04, 4.73, 37.33], [0.68, 6.09, 35.41], [2.04, 4.73, 33.48], [0.67, 6.09, 31.55], [2.04, 4.78, 29.6], [0.66, 6.09, 27.67], [3.4, 6.09, 39.15], [4.75, 4.73, 37.33], [3.39, 6.09, 35.41], [4.75, 4.73, 33.48], [3.4, 6.09, 31.55], [4.76, 4.73, 29.62], [3.42, 6.09, 27.67], [6.11, 3.37, 39.15], [7.47, 2.01, 37.33], [6.11, 3.37, 35.41], [7.47, 2.01, 33.48], [6.11, 3.38, 31.55], [7.42, 2.01, 29.59], [6.11, 3.4, 27.65], [0.68, 3.37, 39.15], [2.04, 2.01, 37.33], [0.68, 3.37, 35.41], [2.04, 2.01, 33.48], [0.67, 3.38, 31.55], [2.04, 2.02, 29.7], [0.7, 3.35, 27.87], [3.4, 3.37, 39.15], [4.75, 2.01, 37.33], [3.39, 3.37, 35.41], [4.75, 2.01, 33.48], [3.4, 3.38, 31.55], [4.8, 2.01, 29.59], [3.37, 3.35, 27.87], [6.11, 0.65, 39.15], [7.47, 7.45, 37.33], [6.11, 0.65, 35.41], [7.47, 7.45, 33.48], [6.11, 0.64, 31.55], [7.46, 7.45, 29.63], [6.11, 0.62, 27.64], [0.68, 0.65, 39.15], [2.04, 7.45, 37.33], [0.68, 0.65, 35.41], [2.04, 7.45, 33.48], [0.67, 0.65, 31.55], [2.04, 7.4, 29.6], [0.7, 0.68, 27.89], [3.4, 0.65, 39.15], [4.75, 7.45, 37.33], [3.39, 0.65, 35.41], [4.75, 7.45, 33.48], [3.4, 0.65, 31.55], [4.76, 7.45, 29.63], [3.37, 0.68, 27.89]], "largest_force_eV_per_A": 0.019}, "run_times": ["structure search with the learned potential PET-MAD and D3 (163 atoms): 332 s on 16 vCPUs (AMD EPYC).", "r²SCAN+rVV10 potentials and edges of a bulk crystal in our DFT code (20 atoms): 13 s on 16 vCPUs (AMD EPYC).", "HSE06 band edges of a bulk crystal in our DFT code (20 atoms): 32 s on 60 vCPUs (AMD EPYC).", "r²SCAN+rVV10 relaxation of a slab in our DFT code, 5 runs (63 to 163 atoms): 39 to 457 s each on 16 vCPUs (AMD EPYC).", "r²SCAN+rVV10 single point of a slab in our DFT code, 2 runs (163 atoms): 272 to 287 s each on 60 vCPUs (AMD EPYC).", "r²SCAN+rVV10 single point of a slab in our DFT code, 3 runs (63 to 100 atoms): 53 to 111 s each on 16 vCPUs (AMD EPYC)."]}